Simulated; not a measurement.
{"formula": "GdAcV2O8", "space_group": "I-4m2", "property": "magnetic ground state among collinear orders", "method": {"name": "r²SCAN", "program": "dft", "known_error": "On compounds whose moments are Gd's in our tests, it told rightly whether a magnet has a net moment or is an antiferromagnet in 74 of 88, and gave a net moment to 14 of the 68 antiferromagnets."}, "notes": ["The moments are spins alone, and a site's is that within a sphere whose radius is about 0.4 of its atom's shortest bond.", "The values with spin–orbit coupling rest on a further run, with no atom moved and the spins started along c. All the others leave it out.", "In a wide-gap oxide of Ti, V, Nb, Ta, Mo or W, the gap in r²SCAN is typically 0 to 15% below the measured edge of absorption, by our tests."], "caution": "Some of these results are doubtful; see the notes after them.", "structure": {"cell": {"a": 7.44, "c": 6.522}, "sites": [["Gd", "2a", 0, 0, 0], ["Ac", "2c", 0, 0.5, 0.25], ["V", "2b", 0, 0, 0.5], ["V", "2d", 0, 0.5, 0.75], ["O", "8i", 0.172, 0, 0.6736], ["O", "8i", 0.3167, 0, 0.0902]], "relaxed_in": "r²SCAN", "starting_structure": "a guess, made by putting other elements into another crystal's structure, and relaxing or resizing it with learned potentials"}, "values": {"magnetic_order": "ferromagnetic", "kind_of_order_is_decided_in_this_method": false, "net_moment_μB_per_formula_unit": 7.0, "magnetisation_T": 0.45, "site_moments_μB": {"Gd": 6.91}, "with_spin_orbit": {"sizes_of_spin_moments_μB": {"Gd": 6.88}, "net_spin_moment_μB_per_formula_unit": 6.97}, "without_it_on_the_same_k_points": {"sizes_of_spin_moments_μB": {"Gd": 6.91}, "net_spin_moment_μB_per_formula_unit": 7.0}}, "ground_state": {"method": "r²SCAN", "program": "dft", "energy_above_hull_meV_per_atom": 29}, "notes_on_the_results": {"notes": ["The lowest orders that were compared lie within 1 meV per magnetic atom of each other, so in this method the crystal would order only below about 10 K, if at all, unless other pairs of spins couple more strongly.", "The magnetic order is undecided, since the lowest states are too close to rank with confidence. One of them has opposed spins and no net moment, and the values are for another.", "This is the lowest state found from five collinear starts. With the full k-points, and relaxed only where that promised a gain, the best other state, in which the share of Gd–Gd pairs that are opposed is half at 6.19 Å, all at 6.52 Å and all at 7.44 Å, lies within 0.1 meV per Gd of it."]}}